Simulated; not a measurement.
{"series": "Slip in bcc W", "what_changes": "the fault or slip", "about": "These values are gathered from the members' own records, and the series may have further members that aren't given here. A pair of members is compared in the methods that have both. The methods disagree on it if two put it in opposite orders, each by more than any stated margin, and it's otherwise too close to tell if one is within that margin. Signs are counted likewise. A percentage is null where the mean size is within the margin. Agreement between methods doesn't show that they're right.", "quantities": [{"quantity": "the highest energy on the straight path, in mJ/m²", "methods_and_checks": ["r²SCAN relaxed a member in the DFT code, with plane waves and PAW, and any other functional is a single point on that structure, scaled to its own volume but for HSE06 and TASK. The energy of slip hasn't been checked against measurements."], "members": [{"member": "slip by 1/2[1 -1 1] on (1 1 0)", "r2SCAN": 1942.0, "PBEsol": 1816.0, "RPBE": 1700.0, "LDA": 1814.0}, {"member": "slip by 1/2[1 1 -1] on (1 1 2)", "r2SCAN": 2019.0, "PBEsol": 1896.0, "RPBE": 1768.0, "LDA": 1891.0}, {"member": "slip by [0 0 1] on (1 0 0)", "r2SCAN": 4007.0, "PBEsol": 3848.0, "RPBE": 3578.0, "LDA": 3816.0}, {"member": "slip by [0 0 1] on (1 1 0)", "r2SCAN": 3638.0, "PBEsol": 3465.0, "RPBE": 3266.0, "LDA": 3431.0}], "agreement": {"margin": 5.0, "all methods": {"on_each_member's_sign": {"agree": 4, "disagree": 0}, "on_each_pair's_order": {"agree": 6, "disagree": 0}}, "PBEsol against r2SCAN": {"on_each_member's_sign": {"agree": 4, "disagree": 0}, "on_each_pair's_order": {"agree": 6, "disagree": 0}, "mean_difference": -145.0, "mean_absolute_difference_as_percent_of_the_mean_size": 5.0, "mean_absolute_difference_in_changes_between_members_as_percent_of_their_mean_size": 2.3}, "RPBE against r2SCAN": {"on_each_member's_sign": {"agree": 4, "disagree": 0}, "on_each_pair's_order": {"agree": 6, "disagree": 0}, "mean_difference": -324.0, "mean_absolute_difference_as_percent_of_the_mean_size": 11.1, "mean_absolute_difference_in_changes_between_members_as_percent_of_their_mean_size": 8.7}, "LDA against r2SCAN": {"on_each_member's_sign": {"agree": 4, "disagree": 0}, "on_each_pair's_order": {"agree": 6, "disagree": 0}, "mean_difference": -164.0, "mean_absolute_difference_as_percent_of_the_mean_size": 5.6, "mean_absolute_difference_in_changes_between_members_as_percent_of_their_mean_size": 3.8}}}]}